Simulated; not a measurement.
{"material": "P-4m2 Ga₂AsP(100) [zincblende (110)] on P4mm BaTiO₃(110)", "family": "junctions of semiconductors and insulators", "design": {"substrate": "BaTiO3", "film": "Ga2AsP", "fit": 1}, "method": "One abrupt interface between two stoichiometric slabs in vacuum, at 0 K, with the film strained to the substrate. Indices are on the axes of each space group's standard setting. Each crystal was relaxed beforehand in r²SCAN+rVV10 in VASP. The learned potential PET-MAD ranked its faces and endings, and with D3 chose the arrangement, and but for magnetic metals and some other magnets set the film's thinning and inner displacements and each slab's far face, which DFT holds as they are. r²SCAN+rVV10 in our DFT code (PAW, 480 eV, dipole correction) relaxed up to 6 Å on each side of the interface, and the same atoms of each slab alone, for up to three pairs of endings. The values are those of the pair with the highest work of separation less the cost of its two cuts, which is the potential's less what the bare slabs gain in DFT. Band edges are those of the unstrained bulk crystals in HSE06, plus any spin–orbit shift from r²SCAN in VASP, lined up by the atoms' potentials in each slab's middle, and followed to the interface along any field there.", "check_against_measurements": {"summary": "The valence offsets were compared with published measurements on 103 pairs, whatever face was measured, and the conduction offsets on 40, many of them derived from measured gaps. They were 0.91 and 0.93 eV off (root mean square). Half of the valence offsets were within 0.38 eV, but 19 missed by over 1 eV, and the worst by 3.9 eV. Sorted afterwards, those with a face that is said to be made neutral by a partly filled plane, or with a warning of a field, did no better than predicting no change, and those with a gap of over 6 eV were about 1.2 eV off. The work and the dipole are unchecked. About a fifth of the library was added after this comparison: most of its magnets, ordered alloys and semimetals, every crystal of over 24 atoms, and those with Pr, Nd or a noble gas.", "properties": {"valence offset": {"bar": "missed, with a mean error in a change of 0.92 eV, against a bar of 0.35 and 1.76 for predicting no change", "least_change_taken_as_resolved": "0.95 eV"}, "conduction offset": {"bar": "missed, with a mean error in a change of 0.70 eV, against a bar of 0.35 and 1.42 for predicting no change", "least_change_taken_as_resolved": "0.95 eV"}}}, "warnings": ["Under this face, Ga₂AsP's ordered cell has planes with unlike shares of As and P, where a random alloy's are alike. So its bare levels and the values belong to this ordering and ending, and needn't be the alloy's.", "Ga₂AsP is a small ordered cell, which stands for a crystal whose mixed atoms are usually disordered. Its gap and band edges may differ from a random one's by a few tenths of an eV.", "Nothing tests how far the two crystals would react in time, or whether this interface could be grown. Other faces, endings or oxygen contents can give very different values."], "caution": "Some of these results are doubtful; see the notes after them.", "substrate": {"formula": "BaTiO3", "space_group": "P4mm", "lattice_lengths_A": [3.976, 3.976, 4.038], "face": "(110)", "cells_in_the_ending": 1, "outer_planes_before_relaxing": "O, BaTiO at 1.4 Å, O₂ at 2.8 Å (the cut goes through a plane of O₂, and leaves it partly filled, with O)", "on_the_relaxed_bare_face": "each element's outermost atom lies at a depth of 0.0 Å for O, 1.0 Å for Ba and 1.2 Å for Ti", "hse06_gap_eV": 3.28, "r2scan_rvv10_gap_without_spin_orbit_coupling_eV": 2.21, "spin_orbit_coupling_included": true, "bare_ionisation_energy_eV": 6.91, "bare_electron_affinity_eV": 3.62}, "film": {"formula": "Ga2AsP", "space_group": "P-4m2", "lattice_lengths_A": [3.912, 3.912, 5.561], "face": "(100)", "cells_in_the_ending": 1, "outer_planes_before_relaxing": "GaP, GaAs at 2.0 Å", "on_the_relaxed_bare_face": "each element's outermost atom lies at a depth of 0.0 Å for P, 0.5 Å for Ga and 2.1 Å for As", "note": "The lattice lengths are the unstrained crystal's, and the bare levels the strained film's.", "hse06_gap_eV": 1.76, "r2scan_rvv10_gap_without_spin_orbit_coupling_eV": 1.45, "spin_orbit_coupling_included": true, "bare_ionisation_energy_eV": 5.44, "bare_electron_affinity_eV": 3.68}, "fit": "1 cell of Ga₂AsP(100) on 1 of BaTiO₃(110), with [010] along [001], in 22.7 Å² and 59 atoms; the film is strained by +3.2% and +1.1% in the plane and −0.8% along its normal", "values": {"valence_offset_eV": 3.33, "conduction_offset_eV": 1.8, "work_of_separation_J_per_m2": 1.29, "shortest_distance_across_A": 1.95, "interface_dipole_eV": 1.86, "alignment": "a broken gap (type III), with the lower conduction edge in BaTiO₃ and the higher valence edge in Ga₂AsP"}, "standard_errors": {"valence_offset_eV": 0.2, "conduction_offset_eV": 0.2, "interface_dipole_eV": 0.2}, "definitions": {"valence_offset_eV": "The film's valence edge less the substrate's.", "conduction_offset_eV": "The film's conduction edge less the substrate's.", "work_of_separation_J_per_m2": "The energy to part the interface into two relaxed slabs, with the film still strained.", "shortest_distance_across_A": "The shortest distance between an atom of the substrate and one of the film.", "interface_dipole_eV": "How far joining raises the film's levels against the substrate's, from where a common vacuum level puts them.", "standard_errors": "Rough allowances for tied endings, a field in a slab, charge in r²SCAN's bands or a semimetal's gap on the k-mesh. They aren't statistical, and leave out the method's own error."}, "search": ["the learned potential PET-MAD, with D3's dispersion, relaxed 32 placings of 2 pairs of endings, and has a work of separation of 1.37 J/m² for this one", "BaTiO₃ ends, before relaxing and in one cell of its face, in O, BaTiO at 1.4 Å, O₂ at 2.8 Å (the cut goes through a plane of O₂, and leaves it partly filled, with O)", "Ga₂AsP ends, before relaxing and in one cell of its face, in GaP, GaAs at 2.0 Å", "Ga₂AsP's indices are on its ordered cell's axes, and its (100) is the (110) face of its parent zincblende"], "other_endings": ["in the same DFT with Ga₂AsP ending in GaAs, GaP at 2.0 Å, which ranks 0.13 J/m² behind: valence offset +3.31 eV, conduction offset +1.79 eV, dipole +1.86 eV and work of separation 1.15 J/m², with a bare ionisation energy of 5.45 eV for Ga₂AsP and Ga–O nearest across (its joined cell's furthest atom, of O, moved 0.27 Å; less sure, for a field in a slab and charge in r²SCAN's own bands)"], "bonding": "shortest distance across 1.95 Å (Ga–O, the film's atom first); contacts within 1.17 times their covalent radii and 0.7 Å of both atoms' shortest: Ga–O 4.4 per nm² at 1.95 Å, P–Ba 4.4 per nm² at 3.24 Å", "structure": {"cell_A": [[4.038, 0.0, 0.0], [0.0, 5.623, 0.0], [0.0, 0.0, 56.0]], "symbols": "O Ba Ti O O O Ba Ti O O O Ba Ti O O O Ba Ti O O O Ba Ti O O O Ba Ti O O O Ba Ti O O Ga As Ga P Ga As Ga P Ga As Ga P Ga As Ga P Ga As Ga P Ga As Ga P", "substrate_atoms": 35, "positions_from_the_learned_potential_A": [[1.97, 1.4, 6.69], [4.04, 5.62, 7.71], [2.06, 2.59, 7.96], [3.96, 2.93, 7.87], [1.96, 4.35, 9.2], [1.98, 1.46, 9.36], [0.02, 2.79, 10.71], [2.1, 5.54, 10.67], [3.95, 5.61, 10.67], [1.97, 1.41, 12.09], [1.97, 4.22, 12.09], [0.01, 0.0, 13.5], [2.09, 2.81, 13.5], [3.95, 2.81, 13.5], [1.97, 4.22, 14.91], [1.97, 1.41, 14.91], [0.01, 2.81, 16.31], [2.09, 0.0, 16.31], [3.95, 0.0, 16.31], [1.97, 1.41, 17.72], [1.97, 4.22, 17.72], [0.01, 0.0, 19.12], [2.09, 2.81, 19.12], [3.95, 2.81, 19.12], [1.98, 4.24, 20.6], [1.97, 1.43, 20.55], [0.02, 2.83, 21.89], [2.11, 5.6, 21.95], [3.93, 0.03, 21.97], [1.97, 1.49, 23.31], [1.93, 4.41, 23.49], [4.03, 0.12, 25.04], [2.1, 2.77, 24.57], [3.93, 2.94, 24.61], [1.93, 1.71, 26.08], [3.93, 5.56, 48.6], [1.91, 1.1, 49.31], [1.92, 2.42, 47.22], [3.94, 3.76, 47.09], [3.94, 5.17, 45.15], [1.92, 0.98, 45.2], [1.92, 2.43, 43.24], [3.94, 3.77, 43.24], [3.94, 5.16, 41.3], [1.92, 0.96, 41.3], [1.92, 2.43, 39.36], [3.94, 3.77, 39.35], [3.94, 5.16, 37.41], [1.92, 0.96, 37.42], [1.92, 2.43, 35.48], [3.94, 3.77, 35.47], [3.94, 5.16, 33.53], [1.92, 0.96, 33.53], [1.92, 2.44, 31.57], [3.94, 3.78, 31.62], [3.94, 5.15, 29.65], [1.92, 0.95, 29.64], [1.92, 2.57, 27.8], [3.94, 3.87, 27.72]], "relaxed_positions_A": [[1.97, 1.4, 6.69], [4.04, 5.62, 7.71], [2.06, 2.59, 7.96], [3.96, 2.93, 7.87], [1.96, 4.35, 9.2], [1.98, 1.46, 9.36], [0.02, 2.79, 10.71], [2.1, 5.54, 10.67], [3.95, 5.61, 10.67], [1.97, 1.41, 12.09], [1.97, 4.22, 12.09], [0.01, 0.0, 13.5], [2.09, 2.81, 13.5], [3.95, 2.81, 13.5], [1.97, 4.22, 14.91], [1.97, 1.41, 14.91], [0.01, 2.81, 16.31], [2.09, 0.0, 16.31], [3.95, 0.0, 16.31], [1.97, 1.41, 17.72], [1.97, 4.22, 17.72], [0.01, 0.0, 19.12], [2.09, 2.81, 19.12], [3.95, 2.81, 19.12], [1.98, 4.24, 20.58], [1.97, 1.44, 20.53], [0.02, 2.83, 21.89], [2.11, 5.6, 21.95], [3.94, 0.03, 21.95], [1.97, 1.49, 23.29], [1.94, 4.42, 23.48], [4.04, 0.12, 25.04], [2.1, 2.76, 24.57], [3.94, 2.93, 24.58], [1.94, 1.68, 26.06], [3.92, 5.58, 48.58], [1.9, 1.12, 49.29], [1.91, 2.44, 47.2], [3.93, 3.78, 47.07], [3.93, 5.19, 45.13], [1.91, 1.0, 45.18], [1.91, 2.45, 43.22], [3.93, 3.78, 43.21], [3.93, 5.17, 41.27], [1.91, 0.97, 41.28], [1.91, 2.45, 39.33], [3.93, 3.78, 39.33], [3.93, 5.17, 37.39], [1.91, 0.97, 37.39], [1.91, 2.45, 35.45], [3.93, 3.78, 35.45], [3.93, 5.17, 33.51], [1.91, 0.97, 33.51], [1.91, 2.46, 31.55], [3.93, 3.79, 31.59], [3.92, 5.15, 29.64], [1.9, 0.96, 29.62], [1.9, 2.58, 27.79], [3.92, 3.87, 27.68]], "largest_force_eV_per_A": 0.024}, "notes_on_the_results": {"warnings": ["The slab of BaTiO₃ carries a field, by which its levels are put 0.14 eV lower at the interface than in its middle. The values are less sure for that.", "BaTiO₃'s bare levels, and so the dipole, are those of its partly filled plane, and may be far from a real surface's. So may the line-up, where the crystals hardly bond.", "In r²SCAN's narrower gaps the two crystals' bands overlap, so charge that passes between them may make the offsets too small."]}, "run_times": ["structure search with the learned potential PET-MAD and D3 (59 atoms): 137 s on 16 vCPUs (Intel Xeon).", "r²SCAN+rVV10 potentials and edges of a bulk crystal in our DFT code, 2 runs (4 to 5 atoms): 7 s each on 16 vCPUs (Intel Xeon).", "HSE06 band edges of a bulk crystal in our DFT code, 2 runs (4 to 5 atoms): 6 to 14 s each on 16 vCPUs (AMD EPYC, Intel Xeon).", "r²SCAN+rVV10 relaxation of a slab in our DFT code, 5 runs (24 to 59 atoms): 25 to 148 s each on 16 vCPUs (AMD EPYC, Intel Xeon).", "r²SCAN+rVV10 single point of a slab in our DFT code, 5 runs (24 to 59 atoms): 15 to 73 s each on 16 vCPUs (AMD EPYC, Intel Xeon)."]}